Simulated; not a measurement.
{"formula": "KTaSiS5", "space_group": "P-1", "property": "band gap", "method": {"name": "HSE06, without phonons or spin–orbit coupling, but for the values that name the coupling", "program": "dft", "known_error": "In our tests on 150 semiconductors to which it gave 1 to 4 eV, HSE06 missed the measured gap by 0.3 eV on average, and was up to about 1 eV too narrow in ionic ones."}, "notes": ["The change that spin–orbit coupling makes to the gap is from HSE06 made self-consistent with it."], "structure": {"cell": {"a": 6.957, "b": 7.034, "c": 8.919, "alpha": 69.5, "beta": 79.5, "gamma": 74.7}, "sites": [["K", "2i", 0.0803, 0.3628, 0.3107], ["Ta", "2i", 0.2603, 0.9725, 0.9946], ["Si", "2i", 0.485, 0.6975, 0.38], ["S", "2i", 0.0672, 0.7632, 0.9714], ["S", "2i", 0.2082, 0.8759, 0.2973], ["S", "2i", 0.2704, 0.1566, 0.6979], ["S", "2i", 0.4304, 0.2484, 0.0063], ["S", "2i", 0.4465, 0.6114, 0.6395]], "relaxed_in": "r²SCAN", "starting_structure": "a guess, made by putting other elements into another crystal's structure, and relaxing or resizing it with learned potentials"}, "values": {"band_gap_eV": 1.62, "gap_type": "direct", "valence_top_at": "Γ", "conduction_bottom_at": "Γ", "least_direct_gap_eV": 1.62, "band_gap_with_spin_orbit_eV": 1.61, "least_direct_gap_with_spin_orbit_eV": 1.61}, "ground_state": {"method": "r²SCAN", "program": "dft", "energy_above_hull_meV_per_atom": 0, "band_gap_eV": 1.16, "band_gap_with_spin_orbit_eV": 1.16, "magnetic_order": "none"}, "run_times": {"this_property": ["HSE06 single point with band energies (16 atoms, 48 k-points, bands at 5 k-points): 22 s on 32 vCPUs (Intel Xeon).", "HSE06 single point with band energies (16 atoms, 12 k-points, bands at 1 k-point): 18 s on 16 vCPUs (Intel Xeon).", "HSE06+SOC single point with band energies (16 atoms, 12 k-points, bands at 1 k-point): 42 s on 16 vCPUs (AMD EPYC).", "Together these used 28 vCPU-minutes."]}}